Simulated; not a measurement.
{"material": "P3m1 CuScS₂(11-20) on Pmn2₁ Cu₂MgSiS₄(110)", "family": "junctions of semiconductors and insulators", "design": {"substrate": "Cu2MgSiS4", "film": "CuScS2", "fit": 1}, "method": "One abrupt interface between two stoichiometric slabs in vacuum, at 0 K, with the film strained to the substrate. Indices are on the axes of each space group's standard setting. Each crystal was relaxed beforehand in r²SCAN+rVV10 in VASP. The learned potential PET-MAD ranked its faces and endings, and with D3 chose the arrangement, and but for magnetic metals and some other magnets set the film's thinning and inner displacements and each slab's far face, which DFT holds as they are. r²SCAN+rVV10 in our DFT code (PAW, 480 eV, dipole correction) relaxed up to 6 Å on each side of the interface, and the same atoms of each slab alone, for up to three pairs of endings. The values are those of the pair with the highest work of separation less the cost of its two cuts, which is the potential's less what the bare slabs gain in DFT. Band edges are those of the unstrained bulk crystals in HSE06, plus any spin–orbit shift from r²SCAN in VASP, lined up by the atoms' potentials in each slab's middle, and followed to the interface along any field there.", "check_against_measurements": {"summary": "The valence offsets were compared with published measurements on 103 pairs, whatever face was measured, and the conduction offsets on 40, many of them derived from measured gaps. They were 0.91 and 0.93 eV off (root mean square). Half of the valence offsets were within 0.38 eV, but 19 missed by over 1 eV, and the worst by 3.9 eV. Sorted afterwards, those with a face that is said to be made neutral by a partly filled plane, or with a warning of a field, did no better than predicting no change, and those with a gap of over 6 eV were about 1.2 eV off. The work and the dipole are unchecked. About a fifth of the library was added after this comparison: most of its magnets, ordered alloys and semimetals, every crystal of over 24 atoms, and those with Pr, Nd or a noble gas.", "properties": {"valence offset": {"bar": "missed, with a mean error in a change of 0.92 eV, against a bar of 0.35 and 1.76 for predicting no change", "least_change_taken_as_resolved": "0.95 eV"}, "conduction offset": {"bar": "missed, with a mean error in a change of 0.70 eV, against a bar of 0.35 and 1.42 for predicting no change", "least_change_taken_as_resolved": "0.95 eV"}}}, "warnings": ["Nothing tests how far the two crystals would react in time, or whether this interface could be grown. Other faces, endings or oxygen contents can give very different values."], "substrate": {"formula": "Cu2MgSiS4", "space_group": "Pmn2_1", "lattice_lengths_A": [7.507, 6.385, 6.154], "face": "(110)", "cells_in_the_ending": 1, "outer_planes_before_relaxing": "MgS, CuS at 0.4 Å, CuS at 1.2 Å, SiS at 1.7 Å", "on_the_relaxed_bare_face": "each element's outermost atom lies at a depth of 0.0 Å for S, 0.8 Å for Mg, 0.9 Å for Cu and 1.6 Å for Si", "hse06_gap_eV": 3.11, "r2scan_rvv10_gap_without_spin_orbit_coupling_eV": 2.24, "spin_orbit_coupling_included": true, "bare_ionisation_energy_eV": 5.82, "bare_electron_affinity_eV": 2.71}, "film": {"formula": "CuScS2", "space_group": "P3m1", "lattice_lengths_A": [3.725, 3.725, 5.982], "face": "(11-20)", "cells_in_the_ending": 1, "outer_planes_before_relaxing": "CuScS₂, CuScS₂ at 1.9 Å", "on_the_relaxed_bare_face": "each element's outermost atom lies at a depth of 0.0 Å for S, 0.4 Å for Sc and 0.6 Å for Cu", "note": "The lattice lengths are the unstrained crystal's, and the bare levels the strained film's.", "hse06_gap_eV": 1.85, "r2scan_rvv10_gap_without_spin_orbit_coupling_eV": 1.05, "spin_orbit_coupling_included": true, "bare_ionisation_energy_eV": 5.37, "bare_electron_affinity_eV": 3.52}, "fit": "3 cells of CuScS₂(11-20) on 2 of Cu₂MgSiS₄(110), with [0001] along [001], in 121.3 Å² and 272 atoms; the film is strained by +2.9% and +1.8% in the plane and −1.5% along its normal", "values": {"valence_offset_eV": 0.15, "conduction_offset_eV": -1.11, "work_of_separation_J_per_m2": 0.52, "shortest_distance_across_A": 2.29, "interface_dipole_eV": -0.3, "alignment": "between types I and II, as the two valence edges are nearly level"}, "standard_errors": {}, "definitions": {"valence_offset_eV": "The film's valence edge less the substrate's.", "conduction_offset_eV": "The film's conduction edge less the substrate's.", "work_of_separation_J_per_m2": "The energy to part the interface into two relaxed slabs, with the film still strained.", "shortest_distance_across_A": "The shortest distance between an atom of the substrate and one of the film.", "interface_dipole_eV": "How far joining raises the film's levels against the substrate's, from where a common vacuum level puts them."}, "search": ["the learned potential PET-MAD, with D3's dispersion, relaxed 32 placings, and has a work of separation of 0.58 J/m² for this one", "Cu₂MgSiS₄ ends, before relaxing and in one cell of its face, in MgS, CuS at 0.4 Å, CuS at 1.2 Å, SiS at 1.7 Å", "CuScS₂ ends, before relaxing and in one cell of its face, in CuScS₂, CuScS₂ at 1.9 Å"], "other_endings": [], "bonding": "shortest distance across 2.29 Å (S–Cu, the film's atom first); contacts within 1.17 times their covalent radii and 0.7 Å of both atoms' shortest: S–Cu 1.6 per nm² at 2.29–2.37 Å, S–Mg 1.6 per nm² at 2.43–2.46 Å, Sc–S 2.5 per nm² at 2.56–3.04 Å, Cu–S 0.8 per nm² at 2.61 Å, Cu–Mg 0.8 per nm² at 2.84 Å, Sc–Cu 0.8 per nm² at 2.98 Å", "structure": {"cell_A": [[6.154, 0.0, 0.0], [0.0, 19.71, 0.0], [0.0, 0.0, 53.76]], "symbols": "Mg S Cu S Cu S Si S S Si S Cu S Cu S Mg Mg S Cu S Cu S Si S S Si S Cu S Cu S Mg Mg S Cu S Cu S Si S S Si S Cu S Cu S Mg Mg S Cu S Cu S Si S S Si S Cu S Cu S Mg Mg S Cu S Cu S Si S S Si S Cu S Cu S Mg Mg S Cu S Cu S Si S S Si S Cu S Cu S Mg Mg S Cu S Cu S Si S S Si S Cu S Cu S Mg Mg S Cu S Cu S Si S S Si S Cu S Cu S Mg Cu Sc S S Cu Sc S S Cu Sc S S Cu Sc S S Cu Sc S S Cu Sc S S Cu Sc S S Cu Sc S S Cu Sc S S Cu Sc S S Cu Sc S S Cu Sc S S Cu Sc S S Cu Sc S S Cu Sc S S Cu Sc S S Cu Sc S S Cu Sc S S Cu Sc S S Cu Sc S S Cu Sc S S Cu Sc S S Cu Sc S S Cu Sc S S Cu Sc S S Cu Sc S S Cu Sc S S Cu Sc S S Cu Sc S S Cu Sc S S Cu Sc S S Cu Sc S S Cu Sc S S Cu Sc S S Cu Sc S S Cu Sc S S", "substrate_atoms": 128, "positions_from_the_learned_potential_A": [[5.86, 2.69, 7.37], [3.65, 2.24, 6.6], [2.94, 4.13, 7.54], [0.83, 4.79, 7.12], [5.84, 8.84, 8.4], [3.76, 8.83, 7.73], [3.1, 0.91, 8.18], [0.94, 0.84, 8.25], [4.08, 5.45, 8.93], [0.08, 5.38, 9.01], [0.88, 7.3, 9.43], [3.18, 7.52, 9.47], [3.84, 1.63, 10.1], [6.13, 1.81, 10.12], [0.67, 3.97, 10.55], [3.13, 3.94, 10.61], [0.04, 8.14, 11.56], [3.76, 8.08, 11.59], [3.07, 0.38, 11.9], [0.8, 0.58, 11.94], [6.15, 4.71, 12.61], [3.88, 4.77, 12.8], [3.12, 6.75, 13.14], [0.99, 6.68, 13.22], [4.06, 1.3, 13.75], [0.05, 1.23, 13.83], [0.8, 3.2, 14.17], [3.07, 3.27, 14.36], [3.88, 7.39, 15.03], [6.15, 7.59, 15.06], [0.69, 9.76, 15.39], [3.14, 9.7, 15.46], [0.06, 3.99, 16.37], [3.76, 3.93, 16.45], [3.07, 6.1, 16.77], [0.8, 6.3, 16.8], [6.15, 0.57, 17.47], [3.88, 0.64, 17.66], [3.12, 2.61, 18.0], [0.99, 2.54, 18.08], [4.06, 7.01, 18.61], [0.05, 6.94, 18.7], [0.8, 8.92, 19.03], [3.07, 8.98, 19.22], [3.88, 3.26, 19.89], [6.15, 3.46, 19.93], [0.66, 5.61, 20.26], [3.12, 5.56, 20.31], [6.04, 9.71, 21.19], [3.58, 9.63, 21.35], [3.17, 1.93, 21.66], [0.88, 2.16, 21.6], [6.0, 6.12, 22.34], [3.73, 6.36, 22.56], [2.83, 8.3, 22.88], [0.7, 8.16, 22.86], [4.15, 2.81, 23.54], [0.16, 2.86, 23.48], [0.65, 4.81, 24.07], [2.85, 4.65, 23.7], [3.36, 8.97, 24.81], [5.69, 8.84, 24.72], [1.07, 1.7, 25.01], [3.53, 1.1, 25.15], [5.86, 12.54, 7.37], [3.65, 12.09, 6.6], [2.94, 13.99, 7.54], [0.83, 14.64, 7.12], [5.84, 18.7, 8.4], [3.76, 18.69, 7.73], [3.1, 10.76, 8.18], [0.94, 10.69, 8.25], [4.08, 15.31, 8.93], [0.08, 15.23, 9.01], [0.88, 17.15, 9.43], [3.18, 17.38, 9.47], [3.84, 11.49, 10.1], [6.13, 11.66, 10.12], [0.67, 13.83, 10.55], [3.13, 13.79, 10.61], [0.04, 18.0, 11.56], [3.76, 17.94, 11.59], [3.07, 10.23, 11.9], [0.8, 10.43, 11.94], [6.15, 14.56, 12.61], [3.88, 14.63, 12.8], [3.12, 16.6, 13.14], [0.99, 16.53, 13.22], [4.06, 11.15, 13.75], [0.05, 11.08, 13.83], [0.8, 13.05, 14.17], [3.07, 13.12, 14.36], [3.88, 17.25, 15.03], [6.15, 17.45, 15.06], [0.69, 19.61, 15.39], [3.14, 19.55, 15.46], [0.06, 13.85, 16.37], [3.76, 13.79, 16.45], [3.07, 15.95, 16.77], [0.8, 16.15, 16.8], [6.15, 10.42, 17.47], [3.88, 10.49, 17.66], [3.12, 12.46, 18.0], [0.99, 12.39, 18.08], [4.06, 16.87, 18.61], [0.05, 16.8, 18.7], [0.8, 18.77, 19.03], [3.07, 18.84, 19.22], [3.88, 13.11, 19.89], [6.15, 13.31, 19.93], [0.72, 15.46, 20.23], [3.16, 15.4, 20.28], [0.26, 19.49, 21.32], [3.94, 19.5, 21.29], [3.0, 11.83, 21.62], [0.72, 12.0, 21.62], [0.37, 16.05, 22.42], [4.17, 16.19, 22.37], [3.46, 18.13, 22.87], [1.31, 18.08, 23.06], [3.98, 12.81, 23.44], [6.11, 12.69, 23.49], [0.81, 14.54, 24.06], [2.86, 14.73, 23.35], [4.38, 18.57, 24.74], [0.45, 19.16, 24.9], [0.34, 11.02, 24.77], [2.82, 11.35, 24.95], [3.18, 17.29, 46.54], [0.42, 0.31, 46.77], [5.22, 17.99, 47.16], [1.86, 15.51, 47.12], [2.84, 1.4, 45.29], [0.37, 16.74, 45.41], [5.13, 1.43, 45.18], [2.02, 18.87, 45.26], [2.92, 17.74, 43.4], [0.4, 0.27, 43.34], [5.2, 17.81, 43.41], [1.95, 15.61, 43.39], [2.88, 1.35, 41.58], [0.39, 16.69, 41.58], [5.17, 1.38, 41.58], [1.98, 18.89, 41.58], [2.88, 17.77, 39.74], [0.39, 0.26, 39.75], [5.17, 17.8, 39.75], [1.98, 15.61, 39.75], [2.88, 1.35, 37.91], [0.39, 16.69, 37.91], [5.17, 1.38, 37.91], [1.98, 18.89, 37.91], [2.88, 17.77, 36.08], [0.39, 0.26, 36.08], [5.17, 17.8, 36.08], [1.98, 15.61, 36.08], [2.88, 1.35, 34.24], [0.39, 16.69, 34.24], [5.17, 1.38, 34.24], [1.98, 18.89, 34.24], [2.88, 17.77, 32.41], [0.39, 0.26, 32.41], [5.17, 17.8, 32.41], [1.98, 15.61, 32.41], [2.85, 1.33, 30.56], [0.37, 16.69, 30.64], [5.12, 1.42, 30.66], [1.9, 18.9, 30.59], [2.76, 17.85, 28.7], [0.14, 0.33, 28.68], [5.02, 17.8, 28.8], [1.88, 15.69, 28.7], [2.95, 0.74, 27.87], [0.19, 16.73, 27.06], [4.84, 1.61, 27.13], [1.63, 18.84, 26.91], [3.18, 10.72, 46.54], [0.42, 13.45, 46.77], [5.22, 11.42, 47.16], [1.86, 8.94, 47.12], [2.84, 14.54, 45.29], [0.37, 10.17, 45.41], [5.13, 14.57, 45.18], [2.02, 12.3, 45.26], [2.92, 11.17, 43.4], [0.4, 13.41, 43.34], [5.2, 11.24, 43.41], [1.95, 9.04, 43.39], [2.88, 14.49, 41.58], [0.39, 10.12, 41.58], [5.17, 14.52, 41.58], [1.98, 12.32, 41.58], [2.88, 11.2, 39.74], [0.39, 13.4, 39.75], [5.17, 11.23, 39.75], [1.98, 9.04, 39.75], [2.88, 14.49, 37.91], [0.39, 10.12, 37.91], [5.17, 14.52, 37.91], [1.98, 12.32, 37.91], [2.88, 11.2, 36.08], [0.39, 13.4, 36.08], [5.17, 11.23, 36.08], [1.98, 9.04, 36.08], [2.88, 14.49, 34.24], [0.39, 10.12, 34.24], [5.17, 14.52, 34.24], [1.98, 12.32, 34.24], [2.88, 11.2, 32.41], [0.39, 13.4, 32.41], [5.17, 11.23, 32.41], [1.98, 9.04, 32.41], [2.89, 14.48, 30.55], [0.44, 10.11, 30.64], [5.17, 14.52, 30.58], [1.97, 12.35, 30.62], [2.99, 11.14, 28.89], [0.39, 13.48, 28.65], [5.26, 11.26, 28.78], [2.17, 8.99, 28.74], [3.2, 14.21, 27.7], [0.58, 10.18, 27.17], [5.19, 14.59, 26.88], [2.17, 12.31, 27.11], [3.18, 4.15, 46.54], [0.42, 6.88, 46.77], [5.22, 4.85, 47.16], [1.86, 2.37, 47.12], [2.84, 7.97, 45.29], [0.37, 3.6, 45.41], [5.13, 8.0, 45.18], [2.02, 5.73, 45.26], [2.92, 4.6, 43.4], [0.4, 6.84, 43.34], [5.2, 4.67, 43.41], [1.95, 2.47, 43.39], [2.88, 7.92, 41.58], [0.39, 3.55, 41.58], [5.17, 7.95, 41.58], [1.98, 5.75, 41.58], [2.88, 4.63, 39.74], [0.39, 6.83, 39.75], [5.17, 4.66, 39.75], [1.98, 2.47, 39.75], [2.88, 7.92, 37.91], [0.39, 3.55, 37.91], [5.17, 7.95, 37.91], [1.98, 5.75, 37.91], [2.88, 4.63, 36.08], [0.39, 6.83, 36.08], [5.17, 4.66, 36.08], [1.98, 2.47, 36.08], [2.88, 7.92, 34.24], [0.39, 3.55, 34.24], [5.17, 7.95, 34.24], [1.98, 5.75, 34.24], [2.88, 4.63, 32.41], [0.39, 6.83, 32.41], [5.17, 4.66, 32.41], [1.98, 2.47, 32.41], [3.0, 7.87, 30.63], [0.36, 3.59, 30.56], [5.27, 7.94, 30.52], [2.02, 5.74, 30.6], [2.97, 4.64, 28.75], [0.63, 6.82, 28.64], [5.27, 4.73, 28.62], [1.82, 2.49, 28.73], [3.26, 7.67, 27.11], [0.57, 3.7, 26.84], [5.52, 8.03, 26.86], [2.14, 5.67, 26.91]], "relaxed_positions_A": [[5.86, 2.69, 7.37], [3.65, 2.24, 6.6], [2.94, 4.13, 7.54], [0.83, 4.79, 7.12], [5.84, 8.84, 8.4], [3.76, 8.83, 7.73], [3.1, 0.91, 8.18], [0.94, 0.84, 8.25], [4.08, 5.45, 8.93], [0.08, 5.38, 9.01], [0.88, 7.3, 9.43], [3.18, 7.52, 9.47], [3.84, 1.63, 10.1], [6.13, 1.81, 10.12], [0.67, 3.97, 10.55], [3.13, 3.94, 10.61], [0.04, 8.14, 11.56], [3.76, 8.08, 11.59], [3.07, 0.38, 11.9], [0.8, 0.58, 11.94], [6.15, 4.71, 12.61], [3.88, 4.77, 12.8], [3.12, 6.75, 13.14], [0.99, 6.68, 13.22], [4.06, 1.3, 13.75], [0.05, 1.23, 13.83], [0.8, 3.2, 14.17], [3.07, 3.27, 14.36], [3.88, 7.39, 15.03], [6.15, 7.59, 15.06], [0.69, 9.76, 15.39], [3.14, 9.7, 15.46], [0.06, 3.99, 16.37], [3.76, 3.93, 16.45], [3.07, 6.1, 16.77], [0.8, 6.3, 16.8], [6.15, 0.57, 17.47], [3.88, 0.64, 17.66], [3.12, 2.61, 18.0], [0.99, 2.54, 18.08], [4.06, 7.01, 18.61], [0.05, 6.94, 18.7], [0.8, 8.92, 19.03], [3.07, 8.98, 19.22], [3.88, 3.26, 19.89], [6.15, 3.46, 19.93], [0.66, 5.61, 20.26], [3.12, 5.56, 20.31], [6.05, 9.72, 21.2], [3.59, 9.63, 21.36], [3.16, 1.94, 21.65], [0.88, 2.14, 21.6], [6.0, 6.14, 22.34], [3.74, 6.36, 22.55], [2.84, 8.3, 22.88], [0.71, 8.17, 22.87], [4.16, 2.8, 23.53], [0.18, 2.86, 23.47], [0.68, 4.81, 24.05], [2.87, 4.63, 23.66], [3.38, 8.97, 24.81], [5.7, 8.81, 24.75], [1.08, 1.7, 25.02], [3.54, 1.1, 25.15], [5.86, 12.54, 7.37], [3.65, 12.09, 6.6], [2.94, 13.99, 7.54], [0.83, 14.64, 7.12], [5.84, 18.7, 8.4], [3.76, 18.69, 7.73], [3.1, 10.76, 8.18], [0.94, 10.69, 8.25], [4.08, 15.31, 8.93], [0.08, 15.23, 9.01], [0.88, 17.15, 9.43], [3.18, 17.38, 9.47], [3.84, 11.49, 10.1], [6.13, 11.66, 10.12], [0.67, 13.83, 10.55], [3.13, 13.79, 10.61], [0.04, 18.0, 11.56], [3.76, 17.94, 11.59], [3.07, 10.23, 11.9], [0.8, 10.43, 11.94], [6.15, 14.56, 12.61], [3.88, 14.63, 12.8], [3.12, 16.6, 13.14], [0.99, 16.53, 13.22], [4.06, 11.15, 13.75], [0.05, 11.08, 13.83], [0.8, 13.05, 14.17], [3.07, 13.12, 14.36], [3.88, 17.25, 15.03], [6.15, 17.45, 15.06], [0.69, 19.61, 15.39], [3.14, 19.55, 15.46], [0.06, 13.85, 16.37], [3.76, 13.79, 16.45], [3.07, 15.95, 16.77], [0.8, 16.15, 16.8], [6.15, 10.42, 17.47], [3.88, 10.49, 17.66], [3.12, 12.46, 18.0], [0.99, 12.39, 18.08], [4.06, 16.87, 18.61], [0.05, 16.8, 18.7], [0.8, 18.77, 19.03], [3.07, 18.84, 19.22], [3.88, 13.11, 19.89], [6.15, 13.31, 19.93], [0.72, 15.47, 20.23], [3.15, 15.41, 20.29], [0.24, 19.48, 21.32], [3.92, 19.5, 21.3], [2.99, 11.84, 21.61], [0.73, 12.01, 21.62], [0.31, 16.08, 22.41], [4.14, 16.18, 22.39], [3.43, 18.13, 22.87], [1.29, 18.08, 23.07], [3.99, 12.79, 23.44], [6.12, 12.69, 23.51], [0.8, 14.56, 24.06], [2.87, 14.69, 23.38], [4.35, 18.57, 24.75], [0.42, 19.17, 24.91], [0.35, 11.01, 24.78], [2.83, 11.36, 24.96], [3.18, 17.3, 46.56], [0.41, 0.32, 46.79], [5.21, 18.0, 47.18], [1.85, 15.52, 47.14], [2.84, 1.41, 45.31], [0.36, 16.75, 45.43], [5.13, 1.44, 45.2], [2.02, 18.87, 45.28], [2.92, 17.75, 43.42], [0.39, 0.28, 43.36], [5.19, 17.82, 43.43], [1.95, 15.62, 43.41], [2.87, 1.36, 41.6], [0.39, 16.7, 41.6], [5.16, 1.38, 41.6], [1.98, 18.9, 41.6], [2.87, 17.78, 39.76], [0.39, 0.27, 39.77], [5.16, 17.81, 39.76], [1.98, 15.62, 39.77], [2.87, 1.36, 37.93], [0.39, 16.7, 37.93], [5.16, 1.38, 37.93], [1.98, 18.9, 37.93], [2.87, 17.78, 36.1], [0.39, 0.27, 36.1], [5.16, 17.81, 36.1], [1.98, 15.62, 36.1], [2.87, 1.36, 34.26], [0.39, 16.7, 34.26], [5.16, 1.38, 34.26], [1.98, 18.9, 34.26], [2.87, 17.78, 32.43], [0.39, 0.27, 32.43], [5.16, 17.81, 32.43], [1.98, 15.62, 32.43], [2.84, 1.33, 30.59], [0.37, 16.69, 30.66], [5.11, 1.43, 30.68], [1.89, 18.9, 30.6], [2.75, 17.84, 28.71], [0.13, 0.34, 28.7], [5.02, 17.81, 28.82], [1.88, 15.69, 28.73], [2.94, 0.72, 27.89], [0.21, 16.73, 27.1], [4.84, 1.61, 27.14], [1.62, 18.84, 26.93], [3.18, 10.73, 46.56], [0.41, 13.46, 46.79], [5.21, 11.43, 47.18], [1.85, 8.95, 47.14], [2.84, 14.55, 45.31], [0.36, 10.18, 45.43], [5.13, 14.58, 45.2], [2.02, 12.3, 45.28], [2.92, 11.18, 43.42], [0.39, 13.42, 43.36], [5.19, 11.25, 43.43], [1.95, 9.05, 43.41], [2.87, 14.5, 41.6], [0.39, 10.13, 41.6], [5.16, 14.53, 41.6], [1.98, 12.33, 41.6], [2.87, 11.21, 39.76], [0.39, 13.41, 39.77], [5.16, 11.24, 39.76], [1.98, 9.05, 39.77], [2.87, 14.5, 37.93], [0.39, 10.13, 37.93], [5.16, 14.53, 37.93], [1.98, 12.33, 37.93], [2.87, 11.21, 36.1], [0.39, 13.41, 36.1], [5.16, 11.24, 36.1], [1.98, 9.05, 36.1], [2.87, 14.5, 34.26], [0.39, 10.13, 34.26], [5.16, 14.53, 34.26], [1.98, 12.33, 34.26], [2.87, 11.21, 32.43], [0.39, 13.41, 32.43], [5.16, 11.24, 32.43], [1.98, 9.05, 32.43], [2.89, 14.5, 30.58], [0.44, 10.11, 30.66], [5.17, 14.53, 30.6], [1.97, 12.36, 30.64], [2.98, 11.14, 28.91], [0.39, 13.48, 28.66], [5.25, 11.26, 28.8], [2.18, 9.0, 28.75], [3.19, 14.2, 27.71], [0.57, 10.18, 27.19], [5.19, 14.59, 26.9], [2.16, 12.31, 27.13], [3.18, 4.16, 46.56], [0.41, 6.89, 46.79], [5.21, 4.86, 47.18], [1.85, 2.38, 47.14], [2.84, 7.98, 45.31], [0.36, 3.61, 45.43], [5.13, 8.01, 45.2], [2.02, 5.73, 45.28], [2.92, 4.61, 43.42], [0.39, 6.85, 43.36], [5.19, 4.68, 43.43], [1.95, 2.48, 43.41], [2.87, 7.93, 41.6], [0.39, 3.56, 41.6], [5.16, 7.96, 41.6], [1.98, 5.76, 41.6], [2.87, 4.64, 39.76], [0.39, 6.84, 39.77], [5.16, 4.67, 39.76], [1.98, 2.48, 39.77], [2.87, 7.93, 37.93], [0.39, 3.56, 37.93], [5.16, 7.96, 37.93], [1.98, 5.76, 37.93], [2.87, 4.64, 36.1], [0.39, 6.84, 36.1], [5.16, 4.67, 36.1], [1.98, 2.48, 36.1], [2.87, 7.93, 34.26], [0.39, 3.56, 34.26], [5.16, 7.96, 34.26], [1.98, 5.76, 34.26], [2.87, 4.64, 32.43], [0.39, 6.84, 32.43], [5.16, 4.67, 32.43], [1.98, 2.48, 32.43], [2.98, 7.88, 30.64], [0.36, 3.6, 30.59], [5.26, 7.94, 30.55], [2.02, 5.74, 30.62], [2.95, 4.62, 28.73], [0.61, 6.84, 28.66], [5.26, 4.73, 28.66], [1.82, 2.49, 28.75], [3.21, 7.69, 27.08], [0.57, 3.71, 26.88], [5.48, 8.05, 26.9], [2.11, 5.69, 26.93]], "largest_force_eV_per_A": 0.026}, "notes_on_the_results": {"warnings": ["In the slab of CuScS₂, the elements' potentials have shifted from the bulk's by amounts that differ by 0.37 eV, and their mean places its edges."]}, "run_times": ["structure search with the learned potential PET-MAD and D3 (272 atoms): 593 s on 16 vCPUs (AMD EPYC).", "r²SCAN+rVV10 potentials and edges of a bulk crystal in our DFT code, 2 runs (4 to 16 atoms): 6 to 19 s each on 16 vCPUs (AMD EPYC, Intel Xeon).", "HSE06 band edges of a bulk crystal in our DFT code, 2 runs (4 to 16 atoms): 11 to 22 s each on 16 vCPUs (Intel Xeon).", "r²SCAN+rVV10 relaxation of a slab in our DFT code (272 atoms): 669 s on 60 vCPUs (Intel Xeon).", "r²SCAN+rVV10 single point of a slab in our DFT code (272 atoms): 384 s on 60 vCPUs (Intel Xeon).", "r²SCAN+rVV10 relaxation of a slab in our DFT code, 2 runs (128 to 144 atoms): 166 to 324 s each on 16 vCPUs (AMD EPYC, Intel Xeon).", "r²SCAN+rVV10 single point of a slab in our DFT code, 2 runs (128 to 144 atoms): 162 to 193 s each on 16 vCPUs (Intel Xeon)."]}